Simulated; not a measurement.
{"subject": "Diffusion of the Al vacancy along the Σ3 (111)[1-10] symmetric tilt boundary of RhAl (CsCl type)", "series": ["Vacancies, alone or with a guest, diffusing along the Σ3 (111)[1-10] symmetric tilt boundary of RhAl (CsCl type), in which the moving element changes", "Diffusion of the Al vacancy along grain boundaries of RhAl (CsCl type), in which the boundary changes"], "method": "Plane-wave PAW r²SCAN, at a cutoff of 450 eV, with no spin–orbit coupling, zero-point energy, tunnelling or entropy. The periodic cell has 112 sites and one defect, 8.4 Å from its images. Its size is fixed, as are the atoms at its second boundary, 12.4 Å away. The perfect crystal's cell has 128 sites, and meshes that are about as dense. A learned potential proposed the defect's forms and the hops between them, some of several atoms at once, within about 4.5 Å of the boundary. An optimiser of ours then relaxed on r²SCAN's forces the forms that might be lowest, and the forms and saddles of the lowest routes, aiming at 0.03 eV/Å, on 6 k-points and with a Gaussian smearing of 0.25 eV. Those runs had no spin. Each relaxed hop was traced from end to end, in steps that move no atom by more than about 1 Å, so a short one may have no points but its ends and its top. No frequencies were calculated. Each energy is a single point on 39 k-points, with a search for lower electronic states, extrapolated from a smearing of 0.15 eV. There the program solves a few k-points and interpolates to the rest, and the search's trials take a coarser mesh. The other methods are such single points on r²SCAN's deciding structures, on 39 k-points, scaled to their own volume of RhAl: PBEsol (360 eV, lengths × 0.9977) and RPBE (360 eV, lengths × 1.0142). Lengths, charges and moments are r²SCAN's. A route is a chain of hops that carries the defect on without end, at least partly along the named direction, and its migration barrier is its highest point over that defect's lowest form. Either element could hop into the vacancy, making antisites near it (up to three in the search's starts), so the defect is any such group that lacks one Al atom, and it travels whole. Routes that need a second vacancy are left out. The clean boundary has the crystal's composition, and a strongly bound defect may mean that a real one doesn't. Each migration barrier counts from the lowest state in its own cell, so where the boundary binds the mover it can have a higher one than the crystal and still carry more.", "known_errors": "In random cases without a gap, a second search, twice as hard and on another potential, changed the easiest direction's value by 0.03 eV on average (2% of the mean value), and by over 0.1 eV in 4 of 32, and the other direction's by 0.02 eV on average (1% of the mean value), and by over 0.1 eV in 3 of 32. In tests, mostly of metals' grain boundaries, a new search in a cell of about twice the area changed the easiest direction's value by 0.15 eV on average (8% of the mean value), and by over 0.1 eV in 7 of 12, and the other direction's by 0.13 eV on average (6% of the mean value), and by over 0.1 eV in 3 of 11. One ordered boundary or interface at 0 K isn't a real one, which is more disordered and has many routes. ", "lab_check": "Too few measurements could be compared to pass or fail our migration barriers in conducting compounds. The mean error of r²SCAN was 1.56 eV for 3 loosely measured activation energies of guests in films of TiN (205% of their size, with all of ours too high). Such measurements disagree widely, and a film may have open gaps between its grains.", "clean_boundary": {"method": "r²SCAN", "crystal": "CsCl type", "sigma": 3, "disorientation_deg": 60.0, "energy_J_m2": 1.667, "excess_volume_A": 0.4, "work_of_separation_J_m2": 3.26, "roomiest_hole_radius_A": 2.08, "roomiest_hole_radius_in_the_bulk_A": 1.67, "repeat_in_coincidence_cells": 1, "found_by": "A search of 989 trials on interatomic potentials, ranked by the learned PET-MAD, varied the grains' slide, the boundary's number of atoms and its repeat, at the crystal's composition. r²SCAN relaxed the lowest candidates, and this is the lowest of those that ended soundly, or the simplest that ties with it."}, "in_the_perfect_crystal": [{"defect": "the Al vacancy", "searched": {"PET-MAD": {"starts": 131, "forms": 91, "paths": 24}, "r²SCAN": {"forms": 8, "paths": 1}}, "forms": [{"form": "A", "emptiest_Al_site_before_it_was_emptied": {"neighbours_A": {"Rh": [2.58, 2.58, 2.58, 2.58, 2.58, 2.58, 2.58, 2.58], "Al": [2.98, 2.98, 2.98, 2.98, 2.98, 2.98]}, "next_atom_beyond_those_A": 4.21, "Voronoi_volume_A3": 13.2}, "nearest_atom_to_that_site_now_A": 2.59, "over_the_lowest_form_eV": {"r²SCAN": 0.0}}, {"form": "B", "antisites": ["Rh on Al, 2.6 Å from the empty site"], "element_of_the_empty_site": "Rh", "emptiest_Rh_site_before_it_was_emptied": {"neighbours_A": {"Al": [2.58, 2.58, 2.58, 2.58, 2.58, 2.58, 2.58, 2.58], "Rh": [2.98, 2.98, 2.98, 2.98, 2.98, 2.98]}, "next_atom_beyond_those_A": 4.21, "Voronoi_volume_A3": 13.2}, "nearest_atom_to_that_site_now_A": 2.2, "over_the_lowest_form_eV": {"r²SCAN": 2.17}}, {"form": "C", "antisites": ["Rh on Al, 4.9 Å from the empty site"], "element_of_the_empty_site": "Rh", "emptiest_Rh_site_before_it_was_emptied": {"neighbours_A": {"Al": [2.58, 2.58, 2.58, 2.58, 2.58, 2.58, 2.58, 2.58], "Rh": [2.98, 2.98, 2.98, 2.98, 2.98, 2.98]}, "next_atom_beyond_those_A": 4.21, "Voronoi_volume_A3": 13.2}, "nearest_atom_to_that_site_now_A": 2.47, "over_the_lowest_form_eV": {"r²SCAN": 2.79}}, {"form": "D", "antisites": ["Al on Rh, 4.9 Å from the empty site", "Rh on Al, 5.2 Å from the empty site"], "element_of_the_empty_site": "Al", "emptiest_Al_site_before_it_was_emptied": {"neighbours_A": {"Rh": [2.58, 2.58, 2.58, 2.58, 2.58, 2.58, 2.58, 2.58], "Al": [2.98, 2.98, 2.98, 2.98, 2.98, 2.98]}, "next_atom_beyond_those_A": 4.21, "Voronoi_volume_A3": 13.2}, "nearest_atom_to_that_site_now_A": 2.41, "over_the_lowest_form_eV": {"r²SCAN": 4.6}}, {"form": "E", "antisites": ["Al on Rh, 4.9 Å from the empty site", "Rh on Al, 4.2 Å from the empty site"], "element_of_the_empty_site": "Al", "emptiest_Al_site_before_it_was_emptied": {"neighbours_A": {"Rh": [2.58, 2.58, 2.58, 2.58, 2.58, 2.58, 2.58, 2.58], "Al": [2.98, 2.98, 2.98, 2.98, 2.98, 2.98]}, "next_atom_beyond_those_A": 4.21, "Voronoi_volume_A3": 13.2}, "nearest_atom_to_that_site_now_A": 2.5, "over_the_lowest_form_eV": {"r²SCAN": 4.65}}, {"form": "F", "antisites": ["Al on Rh, 3.0 Å from the empty site", "Rh on Al, 2.6 Å from the empty site", "Rh on Al, 2.6 Å from the empty site"], "element_of_the_empty_site": "Rh", "emptiest_Rh_site_before_it_was_emptied": {"neighbours_A": {"Al": [2.58, 2.58, 2.58, 2.58, 2.58, 2.58, 2.58, 2.58], "Rh": [2.98, 2.98, 2.98, 2.98, 2.98, 2.98]}, "next_atom_beyond_those_A": 4.21, "Voronoi_volume_A3": 13.2}, "nearest_atom_to_that_site_now_A": 2.02, "over_the_lowest_form_eV": {"r²SCAN": 4.73}}, {"form": "G", "antisites": ["Al on Rh, 4.9 Å from the empty site", "Rh on Al, 3.0 Å from the empty site"], "element_of_the_empty_site": "Al", "emptiest_Al_site_before_it_was_emptied": {"neighbours_A": {"Rh": [2.58, 2.58, 2.58, 2.58, 2.58, 2.58, 2.58, 2.58], "Al": [2.98, 2.98, 2.98, 2.98, 2.98, 2.98]}, "next_atom_beyond_those_A": 4.21, "Voronoi_volume_A3": 13.2}, "nearest_atom_to_that_site_now_A": 2.53, "over_the_lowest_form_eV": {"r²SCAN": 4.9}}, {"form": "H", "antisites": ["Al on Rh, 3.0 Å from the empty site", "Rh on Al, 2.6 Å from the empty site", "Rh on Al, 4.9 Å from the empty site"], "element_of_the_empty_site": "Rh", "emptiest_Rh_site_before_it_was_emptied": {"neighbours_A": {"Al": [2.58, 2.58, 2.58, 2.58, 2.58, 2.58, 2.58, 2.58], "Rh": [2.98, 2.98, 2.98, 2.98, 2.98, 2.98]}, "next_atom_beyond_those_A": 4.21, "Voronoi_volume_A3": 13.2}, "nearest_atom_to_that_site_now_A": 2.14, "over_the_lowest_form_eV": {"r²SCAN": 5.53}}], "main_hops": [{"hop": 1, "between_forms": ["A", "A"], "atoms_that_move_A": [["Al", 2.86]], "Al_at_the_top": {"neighbours_A": {"Rh": [2.28, 2.28, 2.28, 2.28]}, "next_atom_beyond_those_A": 3.3, "Voronoi_volume_A3": 16.9, "Bader_charge_e": 2.05}, "top_over_its_two_ends_eV": {"r²SCAN": [2.22, 2.22]}, "top_over_the_lowest_form_eV": {"r²SCAN": 2.22}}], "lowest_route_in_any_direction": {"hops_in_a_repeat": 1, "repeat_A": 2.98, "highest_hop": 1, "migration_barrier_eV": {"r²SCAN": 2.22, "PBEsol": 2.15, "RPBE": 1.95}}}], "at_the_boundary": [{"defect": "the Al vacancy", "searched": {"PET-MAD": {"starts": 704, "forms": 253, "paths": 43}, "r²SCAN": {"forms": 8, "paths": 1}}, "forms": [{"form": "A", "emptiest_Al_site_before_it_was_emptied": {"height_A": 1.22, "neighbours_A": {"Al": [2.45, 2.85, 2.85, 2.85], "Rh": [2.46, 2.53, 2.53, 2.53, 2.72, 2.72, 2.72]}, "next_atom_beyond_those_A": 3.99, "Voronoi_volume_A3": 13.6}, "nearest_atom_to_that_site_now_A": 1.25, "host_atoms_well_off_their_sites": 1, "over_the_lowest_form_eV": {"r²SCAN": 0.0}}, {"form": "B", "emptiest_Al_site_before_it_was_emptied": {"height_A": 2.71, "neighbours_A": {"Rh": [2.55, 2.55, 2.55, 2.62, 2.62, 2.62, 2.65, 2.71], "Al": [2.85, 2.85, 2.85, 3.01, 3.01, 3.01]}, "next_atom_beyond_those_A": 4.21, "Voronoi_volume_A3": 13.3}, "nearest_atom_to_that_site_now_A": 2.58, "over_the_lowest_form_eV": {"r²SCAN": 1.13}}, {"form": "C", "emptiest_Al_site_before_it_was_emptied": {"height_A": 4.48, "neighbours_A": {"Rh": [2.55, 2.56, 2.56, 2.56, 2.59, 2.59, 2.59, 2.59], "Al": [2.99, 2.99, 2.99, 3.01, 3.01, 3.01]}, "next_atom_beyond_those_A": 4.06, "Voronoi_volume_A3": 13.2}, "nearest_atom_to_that_site_now_A": 2.56, "over_the_lowest_form_eV": {"r²SCAN": 1.31}}, {"form": "D", "antisites": ["Rh on Al, 4.2 Å from the empty site"], "atoms_between_sites": ["Al"], "element_of_the_empty_site": "Al", "emptiest_Al_site_before_it_was_emptied": {"height_A": 1.22, "neighbours_A": {"Al": [2.45, 2.85, 2.85, 2.85], "Rh": [2.46, 2.53, 2.53, 2.53, 2.72, 2.72, 2.72]}, "next_atom_beyond_those_A": 3.99, "Voronoi_volume_A3": 13.6}, "nearest_atom_to_that_site_now_A": 1.89, "host_atoms_well_off_their_sites": 1, "over_the_lowest_form_eV": {"r²SCAN": 1.87}}, {"form": "E", "antisites": ["Rh on Al, 2.5 Å from the empty site"], "element_of_the_empty_site": "Rh", "emptiest_Rh_site_before_it_was_emptied": {"height_A": 3.68, "neighbours_A": {"Al": [2.46, 2.54, 2.56, 2.56, 2.56, 2.62, 2.62, 2.62], "Rh": [2.96, 2.96, 2.96, 2.99, 2.99, 2.99]}, "next_atom_beyond_those_A": 4.18, "Voronoi_volume_A3": 13.0}, "nearest_atom_to_that_site_now_A": 2.16, "over_the_lowest_form_eV": {"r²SCAN": 2.14}}, {"form": "F", "antisites": ["Rh on Al, 4.9 Å from the empty site"], "atoms_between_sites": ["Al"], "element_of_the_empty_site": "Al", "emptiest_Al_site_before_it_was_emptied": {"height_A": 1.22, "neighbours_A": {"Al": [2.45, 2.85, 2.85, 2.85], "Rh": [2.46, 2.53, 2.53, 2.53, 2.72, 2.72, 2.72]}, "next_atom_beyond_those_A": 3.99, "Voronoi_volume_A3": 13.6}, "nearest_atom_to_that_site_now_A": 1.89, "host_atoms_well_off_their_sites": 1, "over_the_lowest_form_eV": {"r²SCAN": 2.34}}, {"form": "G", "antisites": ["Rh on Al, 2.6 Å from the empty site"], "element_of_the_empty_site": "Rh", "emptiest_Rh_site_before_it_was_emptied": {"height_A": 1.93, "neighbours_A": {"Al": [2.53, 2.53, 2.53, 2.55, 2.55, 2.55, 2.55], "Rh": [2.99, 2.99, 2.99, 3.11, 3.11, 3.11]}, "next_atom_beyond_those_A": 3.87, "Voronoi_volume_A3": 14.4}, "nearest_atom_to_that_site_now_A": 2.2, "over_the_lowest_form_eV": {"r²SCAN": 2.4}}, {"form": "H", "antisites": ["Rh on Al, 5.1 Å from the empty site"], "atoms_between_sites": ["Al", "Al"], "element_of_the_empty_site": "Al", "emptiest_Al_site_before_it_was_emptied": {"height_A": 1.22, "neighbours_A": {"Al": [2.45, 2.85, 2.85, 2.85], "Rh": [2.46, 2.53, 2.53, 2.53, 2.72, 2.72, 2.72]}, "next_atom_beyond_those_A": 3.99, "Voronoi_volume_A3": 13.6}, "nearest_atom_to_that_site_now_A": 1.7, "host_atoms_well_off_their_sites": 1, "over_the_lowest_form_eV": {"r²SCAN": 2.47}}], "main_hops": [{"hop": 1, "between_forms": ["A", "B"], "atoms_that_move_A": [["Al", 2.68], ["Al", 1.21]], "Al_at_the_top": {"height_A": 1.66, "neighbours_A": {"Rh": [2.31, 2.31, 2.35, 2.36]}, "next_atom_beyond_those_A": 2.78, "Voronoi_volume_A3": 16.6}, "top_over_its_two_ends_eV": {"r²SCAN": [1.89, 0.76]}, "top_over_the_lowest_form_eV": {"r²SCAN": 1.89}}], "lowest_route_along_[1-10]": {"hops_in_a_repeat": 2, "repeat_A": {"[1-10]": 2.11, "[11-2]": 3.65}, "highest_hop": 1, "migration_barrier_eV": {"r²SCAN": 1.89, "PBEsol": 1.98, "RPBE": 1.69}}, "lowest_route_along_[11-2]": {"hops_in_a_repeat": 2, "repeat_A": {"[1-10]": 2.11, "[11-2]": 3.65}, "highest_hop": 1, "migration_barrier_eV": {"r²SCAN": 1.89, "PBEsol": 1.98, "RPBE": 1.69}}}], "result": {"in the perfect crystal": {"migration_barrier_eV": {"r²SCAN": 2.22, "PBEsol": 2.15, "RPBE": 1.95}}, "along [1-10]": {"migration_barrier_eV": {"r²SCAN": 1.89, "PBEsol": 1.98, "RPBE": 1.69}}, "along [11-2]": {"migration_barrier_eV": {"r²SCAN": 1.89, "PBEsol": 1.98, "RPBE": 1.69}}, "segregation_energy_eV_negative_if_bound": {"r²SCAN": -0.71, "PBEsol": -0.93, "RPBE": -0.69}, "easiest_top_over_the_lowest_state_in_the_perfect_crystal_eV": {"r²SCAN": 1.18, "PBEsol": 1.04, "RPBE": 1.01}, "easiest_direction_less_the_perfect_crystal_eV": {"r²SCAN": -0.33, "PBEsol": -0.17, "RPBE": -0.26}, "agreement": "The methods agree on the sign. In r²SCAN, PBEsol and RPBE the migration barrier is lower along the boundary. They span 0.16 eV, or 48% of the largest.", "with_the_segregation_energy_counted": {"about": "That difference plus the segregation energy is the change in the activation energy of the flux that this defect carries, while it's dilute and in equilibrium with the perfect crystal. A strongly bound one soon fills its sites, and then gains less. Another defect may carry more.", "easiest_direction_less_the_perfect_crystal_eV": {"r²SCAN": -1.04, "PBEsol": -1.11, "RPBE": -0.95}, "agreement": "The methods agree on the sign. In r²SCAN, PBEsol and RPBE that flux has a lower activation energy along the boundary. They span 0.16 eV, or 14% of the largest."}, "log10_rates": {"about": "The common logarithm of (kT/h) exp(−E/kT), per second, with that migration barrier as E. The prefactor is assumed, and entropies and correlation are left out, so it may be off by a few powers of ten. It's for a defect that is already there.", "at_100_C": {"easiest direction": {"r²SCAN": -12.6, "PBEsol": -13.9, "RPBE": -9.9, "spread": 4.0}, "perfect crystal": {"r²SCAN": -17.1, "PBEsol": -16.1, "RPBE": -13.4, "spread": 3.7}}, "at_400_C": {"easiest direction": {"r²SCAN": -1.0, "PBEsol": -1.7, "RPBE": 0.5, "spread": 2.2}, "perfect crystal": {"r²SCAN": -3.5, "PBEsol": -2.9, "RPBE": -1.5, "spread": 2.0}}}}, "structures": {"of": "the Al vacancy, at the boundary, relaxed in r²SCAN", "cell_A": [[8.4246, 0.0, 0.0], [4.2123, 7.2959, 0.0], [0.0, 0.0, 24.8671]], "boundary_at_z_A": 12.43, "symbols": "Rh Rh Rh Rh Rh Rh Rh Rh Rh Rh Rh Rh Al Al Al Al Al Al Al Al Rh Rh Rh Rh Rh Rh Rh Rh Rh Rh Rh Rh Rh Rh Rh Rh Rh Rh Rh Rh Rh Rh Rh Rh Rh Rh Rh Rh Rh Rh Rh Rh Rh Rh Rh Rh Rh Rh Rh Rh Rh Rh Rh Rh Al Al Al Al Al Al Al Al Al Al Al Al Al Al Al Al Al Al Al Al Al Al Al Al Al Al Al Al Al Al Al Al Al Al Al Al Al Al Al Al Al Al Al Al Al Al Al", "lowest_form_A": [[2.11, 1.22, 0.0], [4.21, 2.43, 1.93], [4.21, 2.43, 22.93], [4.21, 4.86, 0.0], [6.32, 6.08, 1.93], [6.32, 6.08, 22.93], [6.32, 1.22, 0.0], [8.43, 2.43, 1.93], [8.43, 2.43, 22.93], [8.43, 4.86, 0.0], [10.53, 6.08, 1.93], [10.53, 6.08, 22.93], [0.0, 0.0, 1.22], [0.0, 0.0, 23.64], [2.11, 3.65, 1.22], [2.11, 3.65, 23.64], [4.21, 0.0, 1.22], [4.21, 0.0, 23.64], [6.32, 3.65, 1.22], [6.32, 3.65, 23.64], [0.0, 0.0, 3.7], [2.1, 1.21, 5.39], [4.21, 2.43, 7.12], [0.0, -0.0, 8.84], [2.07, 1.19, 10.61], [4.21, 2.43, 12.44], [2.07, 1.19, 14.26], [0.0, -0.0, 16.03], [4.21, 2.43, 17.75], [2.1, 1.21, 19.47], [0.0, 0.0, 21.17], [2.11, 3.65, 3.69], [4.21, 4.87, 5.39], [6.32, 6.08, 7.11], [2.11, 3.64, 8.79], [4.21, 4.9, 10.61], [6.44, 6.01, 12.44], [4.21, 4.9, 14.26], [2.11, 3.64, 16.08], [6.32, 6.08, 17.76], [4.21, 4.87, 19.47], [2.11, 3.65, 21.18], [4.21, 0.0, 3.69], [6.32, 1.21, 5.39], [8.43, 2.43, 7.11], [4.21, 0.0, 8.79], [6.36, 1.19, 10.61], [8.42, 2.57, 12.43], [6.36, 1.19, 14.26], [4.21, 0.0, 16.08], [8.42, 2.43, 17.75], [6.32, 1.21, 19.47], [4.21, 0.0, 21.18], [6.32, 3.65, 3.69], [8.43, 4.86, 5.38], [10.53, 6.08, 7.11], [6.31, 3.64, 8.79], [8.43, 4.86, 10.49], [10.41, 6.01, 12.43], [8.42, 4.86, 14.38], [6.31, 3.64, 16.08], [10.53, 6.08, 17.76], [8.43, 4.86, 19.49], [6.32, 3.65, 21.18], [2.11, 1.22, 2.73], [4.21, 2.43, 4.51], [0.0, -0.0, 6.3], [2.1, 1.21, 8.03], [4.21, 2.43, 9.8], [0.0, -0.0, 12.46], [4.21, 2.43, 15.07], [2.1, 1.21, 16.84], [0.0, -0.0, 18.57], [4.21, 2.43, 20.36], [2.11, 1.22, 22.14], [4.21, 4.86, 2.73], [6.32, 6.08, 4.5], [2.11, 3.64, 6.25], [4.21, 4.87, 8.03], [6.28, 6.1, 9.79], [2.11, 3.64, 11.22], [2.11, 3.64, 13.64], [6.28, 6.1, 15.08], [4.21, 4.87, 16.84], [2.11, 3.64, 18.62], [6.32, 6.08, 20.36], [4.21, 4.86, 22.14], [6.32, 1.22, 2.73], [8.43, 2.43, 4.5], [4.21, 0.0, 6.25], [6.33, 1.21, 8.03], [8.43, 2.38, 9.79], [4.21, -0.0, 11.22], [4.21, -0.0, 13.64], [8.42, 2.39, 15.08], [6.33, 1.21, 16.84], [4.21, 0.0, 18.62], [8.42, 2.43, 20.36], [6.32, 1.22, 22.14], [8.42, 4.86, 2.72], [10.53, 6.08, 4.5], [6.32, 3.64, 6.25], [8.43, 4.86, 7.98], [10.57, 6.1, 9.79], [6.32, 3.64, 11.22], [6.32, 3.64, 13.64], [10.57, 6.1, 15.08], [8.42, 4.86, 16.89], [6.32, 3.64, 18.62], [10.53, 6.08, 20.36], [8.42, 4.86, 22.14]], "top_of_the_easiest_route_A": [[2.11, 1.22, 0.0], [4.21, 2.43, 1.93], [4.21, 2.43, 22.93], [4.21, 4.86, 0.0], [6.32, 6.08, 1.93], [6.32, 6.08, 22.93], [6.32, 1.22, 0.0], [8.43, 2.43, 1.93], [8.43, 2.43, 22.93], [8.43, 4.86, 0.0], [10.53, 6.08, 1.93], [10.53, 6.08, 22.93], [0.0, 0.0, 1.22], [0.0, 0.0, 23.64], [2.11, 3.65, 1.22], [2.11, 3.65, 23.64], [4.21, 0.0, 1.22], [4.21, 0.0, 23.64], [6.32, 3.65, 1.22], [6.32, 3.65, 23.64], [-0.0, -0.0, 3.69], [2.1, 1.21, 5.37], [4.2, 2.42, 7.09], [-0.01, -0.01, 8.83], [2.07, 1.19, 10.54], [4.18, 2.41, 12.39], [2.08, 1.2, 14.25], [0.06, 0.03, 16.13], [4.23, 2.44, 17.79], [2.12, 1.22, 19.5], [0.0, 0.0, 21.19], [2.1, 3.64, 3.68], [4.2, 4.86, 5.37], [6.3, 6.07, 7.09], [2.09, 3.63, 8.76], [4.19, 4.87, 10.54], [6.41, 6.04, 12.39], [4.34, 4.71, 14.32], [2.12, 3.63, 16.11], [6.33, 6.08, 17.79], [4.23, 4.86, 19.5], [2.11, 3.65, 21.18], [4.21, -0.0, 3.68], [6.31, 1.21, 5.37], [8.41, 2.42, 7.09], [4.19, -0.01, 8.76], [6.32, 1.19, 10.54], [8.43, 2.53, 12.39], [6.25, 1.39, 14.32], [4.2, 0.01, 16.11], [8.44, 2.44, 17.79], [6.33, 1.23, 19.5], [4.22, 0.0, 21.18], [6.31, 3.64, 3.68], [8.42, 4.86, 5.37], [10.52, 6.07, 7.08], [6.29, 3.63, 8.76], [8.39, 4.84, 10.46], [10.39, 6.0, 12.26], [8.48, 4.89, 14.37], [6.35, 3.66, 16.12], [10.54, 6.08, 17.81], [8.43, 4.86, 19.51], [6.32, 3.65, 21.19], [2.1, 1.21, 2.72], [4.21, 2.43, 4.49], [-0.01, -0.01, 6.26], [2.08, 1.2, 7.98], [4.2, 2.42, 9.75], [0.02, 0.01, 11.56], [4.14, 2.38, 15.16], [2.14, 1.23, 16.86], [0.0, 0.0, 18.64], [4.22, 2.44, 20.38], [2.11, 1.22, 22.14], [4.21, 4.86, 2.72], [6.31, 6.08, 4.49], [2.1, 3.64, 6.23], [4.2, 4.86, 7.98], [6.28, 6.07, 9.75], [2.08, 3.61, 11.22], [2.12, 3.71, 13.67], [6.32, 6.12, 15.1], [4.2, 4.88, 16.86], [2.12, 3.66, 18.63], [6.32, 6.08, 20.37], [4.21, 4.86, 22.14], [6.32, 1.22, 2.72], [8.42, 2.42, 4.49], [4.2, -0.0, 6.23], [6.31, 1.2, 7.98], [8.4, 2.4, 9.75], [4.17, -0.0, 11.22], [4.28, -0.02, 13.67], [8.46, 2.4, 15.1], [6.33, 1.19, 16.86], [4.23, 0.0, 18.63], [8.43, 2.43, 20.37], [6.32, 1.22, 22.14], [8.42, 4.86, 2.71], [10.53, 6.08, 4.49], [6.3, 3.64, 6.23], [8.41, 4.85, 7.96], [10.52, 6.07, 9.7], [6.28, 3.62, 11.22], [6.48, 3.74, 13.65], [11.66, 6.73, 14.09], [8.47, 4.88, 16.88], [6.33, 3.65, 18.64], [10.54, 6.08, 20.36], [8.43, 4.87, 22.14]]}, "run_times": ["search for forms and paths on the learned potential PET-MAD (111 atoms): 1,941 s on 16 vCPUs (AMD EPYC).", "r²SCAN relaxations of forms, paths and saddles in the DFT code, 12 runs (111 to 127 atoms): 218 to 554 s each on 8 vCPUs (AMD EPYC, Intel Xeon).", "search for forms and paths on the learned potential PET-MAD, 5 runs (111 to 127 atoms): 2 to 1,751 s each on 8 vCPUs (AMD EPYC).", "r²SCAN single point, with a search for lower electronic states, in the DFT code, 10 runs (111 to 112 atoms): 540 to 1,211 s each on 8 vCPUs (AMD EPYC, Intel Xeon).", "PBEsol stresses of the perfect crystal, for its lattice, in the DFT code (2 atoms): 10 s on 16 vCPUs (AMD EPYC).", "PBEsol single point, with a search for lower electronic states, in the DFT code, 3 runs (111 to 112 atoms): 273 to 338 s each on 8 vCPUs (AMD EPYC, Intel Xeon).", "RPBE stresses of the perfect crystal, for its lattice, in the DFT code (2 atoms): 8 s on 16 vCPUs (AMD EPYC).", "RPBE single point, with a search for lower electronic states, in the DFT code, 3 runs (111 to 112 atoms): 271 to 406 s each on 8 vCPUs (AMD EPYC).", "r²SCAN single point, with a search for lower electronic states, in the DFT code, 8 runs (127 atoms): 28 to 37 s each on one H200.", "r²SCAN single point, with a search for lower electronic states, in the DFT code (127 atoms): 31 s on one H100.", "PBEsol single point, with a search for lower electronic states, in the DFT code, 2 runs (127 atoms): 21 s each on one H200.", "RPBE single point, with a search for lower electronic states, in the DFT code (127 atoms): 18 s on one H100.", "RPBE single point, with a search for lower electronic states, in the DFT code (127 atoms): 25 s on one H200.", "r²SCAN single point, with a search for lower electronic states, in the DFT code (128 atoms): 207 s on 16 vCPUs (AMD EPYC).", "PBEsol single point, with a search for lower electronic states, in the DFT code (128 atoms): 87 s on 16 vCPUs (AMD EPYC).", "RPBE single point, with a search for lower electronic states, in the DFT code (128 atoms): 80 s on 16 vCPUs (AMD EPYC)."]}